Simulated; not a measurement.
{"material": "F-43m InP(111)B on Pnma SrCaGe(001)", "family": "junctions of semiconductors and insulators", "design": {"substrate": "SrCaGe", "film": "InP", "fit": 1}, "method": "One abrupt interface between two stoichiometric slabs in vacuum, at 0 K, with the film strained to the substrate. Indices are on the axes of each space group's standard setting. Each crystal was relaxed beforehand in r²SCAN+rVV10 in VASP. The learned potential PET-MAD ranked its faces and endings, and with D3 chose the arrangement, and but for magnetic metals and some other magnets set the film's thinning and inner displacements and each slab's far face, which DFT holds as they are. r²SCAN+rVV10 in our DFT code (PAW, 480 eV, dipole correction) relaxed up to 6 Å on each side of the interface, and the same atoms of each slab alone, for up to three pairs of endings. The values are those of the pair with the highest work of separation less the cost of its two cuts, which is the potential's less what the bare slabs gain in DFT. Band edges are those of the unstrained bulk crystals in HSE06, plus any spin–orbit shift from r²SCAN in VASP, lined up by the atoms' potentials in each slab's middle, and followed to the interface along any field there.", "check_against_measurements": {"summary": "The valence offsets were compared with published measurements on 103 pairs, whatever face was measured, and the conduction offsets on 40, many of them derived from measured gaps. They were 0.91 and 0.93 eV off (root mean square). Half of the valence offsets were within 0.38 eV, but 19 missed by over 1 eV, and the worst by 3.9 eV. Sorted afterwards, those with a face that is said to be made neutral by a partly filled plane, or with a warning of a field, did no better than predicting no change, and those with a gap of over 6 eV were about 1.2 eV off. The work and the dipole are unchecked. About a fifth of the library was added after this comparison: most of its magnets, ordered alloys and semimetals, every crystal of over 24 atoms, and those with Pr, Nd or a noble gas.", "properties": {"valence offset": {"bar": "missed, with a mean error in a change of 0.92 eV, against a bar of 0.35 and 1.76 for predicting no change", "least_change_taken_as_resolved": "0.95 eV"}, "conduction offset": {"bar": "missed, with a mean error in a change of 0.70 eV, against a bar of 0.35 and 1.42 for predicting no change", "least_change_taken_as_resolved": "0.95 eV"}}}, "known_limit": "Our DFT code often warns that a k-mesh, which is shifted off Γ, lacks the crystal's symmetry. For 107 bulk crystals with that warning, the HSE06 gaps were within 0.1 eV of VASP's. Its effect on the slabs is untested.", "warnings": ["Nothing tests how far the two crystals would react in time, or whether this interface could be grown. Other faces, endings or oxygen contents can give very different values."], "caution": "Some of these results are doubtful; see the notes after them.", "substrate": {"formula": "SrCaGe", "space_group": "Pnma", "lattice_lengths_A": [8.089, 4.923, 9.116], "face": "(001)", "cells_in_the_ending": 1, "outer_planes_before_relaxing": "Sr, CaGe at 0.8 Å, CaGe at 2.5 Å", "on_the_relaxed_bare_face": "each element's outermost atom lies at a depth of 0.0 Å for Sr, 0.8 Å for Ca and 0.8 Å for Ge", "hse06_gap_eV": 0.86, "r2scan_rvv10_gap_without_spin_orbit_coupling_eV": 0.73, "spin_orbit_coupling_included": true, "bare_ionisation_energy_eV": 2.69, "bare_electron_affinity_eV": 1.83}, "film": {"formula": "InP", "space_group": "F-43m", "lattice_lengths_A": [5.886, 5.886, 5.886], "face": "(111)B", "cells_in_the_ending": 4, "outer_planes_before_relaxing": "In, P₄ at 2.5 Å", "on_the_relaxed_bare_face": "each element's outermost atom lies at a depth of 0.0 Å for In and 1.0 Å for P", "note": "The lattice lengths are the unstrained crystal's, and the bare levels the strained film's.", "hse06_gap_eV": 1.38, "r2scan_rvv10_gap_without_spin_orbit_coupling_eV": 1.06, "spin_orbit_coupling_included": true, "bare_ionisation_energy_eV": 5.08, "bare_electron_affinity_eV": 3.7}, "fit": "8 cells of InP(111)B on 3 of SrCaGe(001), with [10-1] along [100], in 119.5 Å² and 202 atoms; the film is strained by +2.4% and −2.8% in the plane and +0.2% along its normal", "values": {"valence_offset_eV": -1.09, "conduction_offset_eV": -0.56, "work_of_separation_J_per_m2": 1.53, "shortest_distance_across_A": 2.54, "interface_dipole_eV": 1.31, "alignment": "staggered (type II), with the lower conduction edge in InP and the higher valence edge in SrCaGe"}, "standard_errors": {"work_of_separation_J_per_m2": 0.04, "valence_offset_eV": 0.09, "conduction_offset_eV": 0.09, "interface_dipole_eV": 0.73, "shortest_distance_across_A": 0.08}, "definitions": {"valence_offset_eV": "The film's valence edge less the substrate's.", "conduction_offset_eV": "The film's conduction edge less the substrate's.", "work_of_separation_J_per_m2": "The energy to part the interface into two relaxed slabs, with the film still strained.", "shortest_distance_across_A": "The shortest distance between an atom of the substrate and one of the film.", "interface_dipole_eV": "How far joining raises the film's levels against the substrate's, from where a common vacuum level puts them.", "standard_errors": "Rough allowances for tied endings, a field in a slab, charge in r²SCAN's bands or a semimetal's gap on the k-mesh. They aren't statistical, and leave out the method's own error."}, "search": ["the learned potential PET-MAD, with D3's dispersion, relaxed 32 placings of 2 pairs of endings, and has a work of separation of 1.62 J/m² for this one", "SrCaGe ends, before relaxing and in one cell of its face, in Sr, CaGe at 0.8 Å, CaGe at 2.5 Å", "InP(111)B is made neutral by a partly filled outer plane, and ends, before relaxing and in 4 cells of its face, in In, P₄ at 2.5 Å"], "other_endings": ["in the same DFT with InP ending in P₃, In₄ at 0.8 Å, which ranks 0.02 J/m² behind: valence offset −0.90 eV, conduction offset −0.38 eV, dipole +2.77 eV and work of separation 1.60 J/m², with a bare ionisation energy of 6.36 eV for InP and P–Ge nearest across (its joined cell's furthest atom, of P, moved 1.85 Å; less sure, for states deep in a bare slab's gap and a rearranged joined cell)", "another pair of endings ties with the first, in this ranking or in the potential's alone, so its values could have come first"], "bonding": "shortest distance across 2.54 Å (In–Ge, the film's atom first); contacts within 1.17 times their covalent radii and 0.7 Å of both atoms' shortest: In–Ge 2.5 per nm² at 2.54–2.79 Å, P–Sr 4.2 per nm² at 2.97–3.18 Å, In–Ca 1.7 per nm² at 3.03–3.67 Å, P–Ca 2.5 per nm² at 3.20–3.22 Å, In–Sr 2.5 per nm² at 3.29–3.62 Å", "structure": {"cell_A": [[0.0, 8.089, 0.0], [-14.768, 0.0, 0.0], [0.0, 0.0, 60.48]], "symbols": "Sr Ge Ca Ca Ge Sr Sr Ge Ca Ca Ge Sr Sr Ge Ca Ca Ge Sr Sr Ge Ca Ca Ge Sr Sr Ge Ca Ca Ge Sr Sr Ge Ca Ca Ge Sr Sr Ge Ca Ca Ge Sr Sr Ge Ca Ca Ge Sr Sr Ge Ca Ca Ge Sr Sr Ge Ca Ca Ge Sr Sr Ge Ca Ca Ge Sr Sr Ge Ca Ca Ge Sr Sr Ge Ca Ca Ge Sr Sr Ge Ca Ca Ge Sr Sr Ge Ca Ca Ge Sr In In In P P P P In In In In P P P P In In In In P P P P In In In In P P P P In In In In P P P P In In In In P P P P In In In In P P P P In In In In P P P P In In In In P P P P In In In In P P P P In In In In P P P P In In In In P P P P In In In In P P P P In In In In P P P P In", "substrate_atoms": 90, "positions_from_the_learned_potential_A": [[-6.15, 3.72, 7.94], [-8.62, 1.97, 8.77], [-8.62, 7.1, 8.75], [-6.15, 1.13, 10.24], [-6.16, 6.14, 10.37], [-8.62, 3.94, 11.17], [-8.61, 7.97, 12.44], [-6.15, 2.16, 13.13], [-6.15, 5.24, 13.42], [-8.61, 2.85, 14.77], [-8.61, 5.93, 15.06], [-6.15, 0.17, 15.73], [-6.15, 4.22, 17.02], [-8.61, 1.89, 17.68], [-8.61, 6.89, 17.98], [-6.15, 1.19, 19.33], [-6.15, 6.2, 19.62], [-8.61, 3.87, 20.28], [-8.61, 7.91, 21.58], [-6.15, 2.16, 22.24], [-6.15, 5.24, 22.53], [-8.61, 2.85, 23.89], [-8.61, 5.93, 24.18], [-6.13, 0.19, 24.93], [-6.09, 4.02, 26.2], [-8.63, 1.96, 26.96], [-8.49, 7.02, 27.07], [-6.32, 0.92, 29.15], [-6.0, 6.1, 28.46], [-8.53, 4.23, 29.36], [-1.23, 3.72, 7.94], [-3.69, 1.97, 8.77], [-3.7, 7.1, 8.75], [-1.23, 1.13, 10.24], [-1.24, 6.14, 10.37], [-3.69, 3.94, 11.17], [-3.69, 7.97, 12.44], [-1.23, 2.16, 13.13], [-1.23, 5.24, 13.42], [-3.69, 2.85, 14.77], [-3.69, 5.93, 15.06], [-1.23, 0.17, 15.73], [-1.23, 4.22, 17.02], [-3.69, 1.89, 17.68], [-3.69, 6.89, 17.98], [-1.23, 1.19, 19.33], [-1.23, 6.2, 19.62], [-3.69, 3.87, 20.28], [-3.69, 7.91, 21.58], [-1.23, 2.16, 22.24], [-1.23, 5.24, 22.53], [-3.69, 2.85, 23.89], [-3.69, 5.93, 24.18], [-1.28, 0.2, 24.96], [-1.25, 3.97, 26.23], [-3.75, 1.86, 26.78], [-3.72, 6.94, 26.86], [-0.66, 0.77, 29.31], [-1.45, 6.1, 28.43], [-3.41, 3.56, 29.42], [-11.07, 3.72, 7.94], [-13.54, 1.97, 8.77], [-13.54, 7.1, 8.75], [-11.08, 1.13, 10.24], [-11.08, 6.14, 10.37], [-13.54, 3.94, 11.17], [-13.54, 7.97, 12.44], [-11.08, 2.16, 13.13], [-11.08, 5.24, 13.42], [-13.54, 2.85, 14.77], [-13.54, 5.93, 15.06], [-11.08, 0.17, 15.73], [-11.08, 4.22, 17.02], [-13.54, 1.89, 17.68], [-13.54, 6.89, 17.98], [-11.08, 1.19, 19.33], [-11.08, 6.2, 19.62], [-13.54, 3.87, 20.28], [-13.54, 7.91, 21.58], [-11.08, 2.16, 22.24], [-11.08, 5.24, 22.53], [-13.54, 2.85, 23.89], [-13.54, 5.93, 24.18], [-11.06, 0.11, 24.98], [-11.1, 4.08, 26.1], [-13.58, 1.87, 26.85], [-13.7, 6.92, 26.96], [-11.25, 1.25, 28.61], [-11.12, 6.3, 28.13], [-13.64, 4.85, 29.91], [-1.84, 1.05, 52.53], [-5.24, 2.93, 52.54], [-1.84, 4.82, 52.54], [-4.29, 5.24, 52.41], [-7.61, 6.98, 52.44], [-4.3, 0.62, 52.41], [-0.46, 6.98, 52.35], [-7.8, 6.98, 49.84], [-4.14, 4.97, 49.83], [-7.81, 2.94, 49.74], [-4.14, 0.9, 49.83], [-2.85, 6.98, 48.94], [-6.54, 0.9, 48.94], [-2.85, 2.93, 48.96], [-6.54, 4.97, 48.94], [-6.51, 0.91, 46.4], [-2.82, 6.98, 46.4], [-6.51, 4.96, 46.4], [-2.82, 2.94, 46.4], [-1.55, 0.91, 45.55], [-5.24, 2.94, 45.55], [-1.55, 4.96, 45.55], [-5.24, 6.98, 45.55], [-5.28, 2.94, 43.0], [-1.59, 0.91, 43.0], [-5.28, 6.98, 43.0], [-1.59, 4.96, 43.0], [-7.7, 6.98, 42.14], [-4.01, 4.96, 42.14], [-7.7, 2.94, 42.14], [-4.01, 0.91, 42.14], [-4.05, 4.96, 39.59], [-7.74, 6.98, 39.59], [-4.05, 0.91, 39.59], [-7.74, 2.94, 39.59], [-6.47, 0.91, 38.74], [-2.78, 6.98, 38.74], [-6.47, 4.96, 38.74], [-2.78, 2.94, 38.74], [-2.82, 6.98, 36.19], [-6.51, 0.91, 36.19], [-2.82, 2.94, 36.19], [-6.51, 4.96, 36.19], [-5.22, 2.93, 35.3], [-1.55, 0.91, 35.31], [-5.25, 7.0, 35.33], [-1.53, 4.96, 35.32], [-1.56, 0.86, 32.78], [-5.22, 2.96, 32.75], [-1.46, 5.02, 32.77], [-5.37, 7.07, 32.79], [-3.92, 5.1, 31.98], [-7.85, 6.93, 31.74], [-3.95, 0.9, 31.58], [-7.57, 2.8, 31.76], [-3.72, 6.79, 29.88], [-9.23, 5.09, 52.53], [-12.62, 6.98, 52.54], [-9.22, 0.78, 52.54], [-11.68, 1.2, 52.41], [-0.23, 2.93, 52.44], [-11.68, 4.67, 52.41], [-7.84, 2.93, 52.35], [-0.42, 2.94, 49.84], [-11.52, 0.93, 49.83], [-0.43, 6.98, 49.74], [-11.52, 4.94, 49.83], [-10.24, 2.93, 48.94], [-13.92, 4.95, 48.94], [-10.23, 6.98, 48.96], [-13.92, 0.92, 48.94], [-13.9, 4.96, 46.4], [-10.21, 2.94, 46.4], [-13.9, 0.91, 46.4], [-10.21, 6.98, 46.4], [-8.93, 4.96, 45.55], [-12.63, 6.98, 45.55], [-8.93, 0.91, 45.55], [-12.63, 2.94, 45.55], [-12.67, 6.98, 43.0], [-8.98, 4.96, 43.0], [-12.67, 2.94, 43.0], [-8.98, 0.91, 43.0], [-0.32, 2.94, 42.14], [-11.4, 0.91, 42.14], [-0.32, 6.98, 42.14], [-11.4, 4.96, 42.14], [-11.44, 0.91, 39.59], [-0.36, 2.94, 39.59], [-11.44, 4.96, 39.59], [-0.36, 6.98, 39.59], [-13.86, 4.96, 38.74], [-10.17, 2.94, 38.74], [-13.86, 0.91, 38.74], [-10.17, 6.98, 38.74], [-10.21, 2.94, 36.19], [-13.9, 4.96, 36.19], [-10.21, 6.98, 36.19], [-13.9, 0.91, 36.19], [-12.6, 6.99, 35.4], [-8.91, 4.94, 35.39], [-12.63, 2.93, 35.29], [-8.93, 0.92, 35.37], [-8.81, 4.81, 32.9], [-12.63, 7.05, 32.9], [-8.92, 0.91, 32.85], [-12.76, 2.84, 32.75], [-11.29, 0.93, 31.74], [-0.4, 2.88, 31.64], [-11.29, 4.91, 32.02], [-0.15, 7.04, 31.78], [-10.31, 6.86, 30.5]], "relaxed_positions_A": [[-6.15, 3.72, 7.94], [-8.62, 1.97, 8.77], [-8.62, 7.1, 8.75], [-6.15, 1.13, 10.24], [-6.16, 6.14, 10.37], [-8.62, 3.94, 11.17], [-8.61, 7.97, 12.44], [-6.15, 2.16, 13.13], [-6.15, 5.24, 13.42], [-8.61, 2.85, 14.77], [-8.61, 5.93, 15.06], [-6.15, 0.17, 15.73], [-6.15, 4.22, 17.02], [-8.61, 1.89, 17.68], [-8.61, 6.89, 17.98], [-6.15, 1.19, 19.33], [-6.15, 6.2, 19.62], [-8.61, 3.87, 20.28], [-8.61, 7.91, 21.58], [-6.15, 2.16, 22.24], [-6.15, 5.24, 22.53], [-8.61, 2.85, 23.89], [-8.61, 5.93, 24.18], [-6.12, 0.19, 24.87], [-6.07, 4.06, 26.17], [-8.62, 1.97, 26.99], [-8.49, 7.03, 27.01], [-6.31, 0.97, 28.96], [-5.99, 6.12, 28.46], [-8.5, 4.25, 29.37], [-1.23, 3.72, 7.94], [-3.69, 1.97, 8.77], [-3.7, 7.1, 8.75], [-1.23, 1.13, 10.24], [-1.24, 6.14, 10.37], [-3.69, 3.94, 11.17], [-3.69, 7.97, 12.44], [-1.23, 2.16, 13.13], [-1.23, 5.24, 13.42], [-3.69, 2.85, 14.77], [-3.69, 5.93, 15.06], [-1.23, 0.17, 15.73], [-1.23, 4.22, 17.02], [-3.69, 1.89, 17.68], [-3.69, 6.89, 17.98], [-1.23, 1.19, 19.33], [-1.23, 6.2, 19.62], [-3.69, 3.87, 20.28], [-3.69, 7.91, 21.58], [-1.23, 2.16, 22.24], [-1.23, 5.24, 22.53], [-3.69, 2.85, 23.89], [-3.69, 5.93, 24.18], [-1.28, 0.22, 24.9], [-1.27, 4.01, 26.19], [-3.76, 1.86, 26.81], [-3.69, 6.96, 26.84], [-0.7, 0.83, 29.22], [-1.43, 6.11, 28.45], [-3.45, 3.59, 29.39], [-11.07, 3.72, 7.94], [-13.54, 1.97, 8.77], [-13.54, 7.1, 8.75], [-11.08, 1.13, 10.24], [-11.08, 6.14, 10.37], [-13.54, 3.94, 11.17], [-13.54, 7.97, 12.44], [-11.08, 2.16, 13.13], [-11.08, 5.24, 13.42], [-13.54, 2.85, 14.77], [-13.54, 5.93, 15.06], [-11.08, 0.17, 15.73], [-11.08, 4.22, 17.02], [-13.54, 1.89, 17.68], [-13.54, 6.89, 17.98], [-11.08, 1.19, 19.33], [-11.08, 6.2, 19.62], [-13.54, 3.87, 20.28], [-13.54, 7.91, 21.58], [-11.08, 2.16, 22.24], [-11.08, 5.24, 22.53], [-13.54, 2.85, 23.89], [-13.54, 5.93, 24.18], [-11.07, 0.11, 24.93], [-11.09, 4.09, 26.09], [-13.6, 1.9, 26.89], [-13.7, 6.96, 26.96], [-11.24, 1.27, 28.59], [-11.11, 6.31, 28.12], [-13.63, 4.82, 29.88], [-1.85, 1.05, 52.56], [-5.25, 2.93, 52.57], [-1.84, 4.82, 52.56], [-4.3, 5.24, 52.44], [-7.62, 6.98, 52.46], [-4.3, 0.62, 52.44], [-0.46, 6.98, 52.38], [-7.81, 6.98, 49.87], [-4.14, 4.97, 49.85], [-7.82, 2.93, 49.77], [-4.14, 0.89, 49.85], [-2.86, 6.98, 48.97], [-6.54, 0.9, 48.97], [-2.86, 2.93, 48.99], [-6.54, 4.97, 48.97], [-6.52, 0.91, 46.43], [-2.83, 6.98, 46.43], [-6.52, 4.96, 46.43], [-2.83, 2.93, 46.43], [-1.56, 0.91, 45.57], [-5.25, 2.93, 45.57], [-1.56, 4.96, 45.57], [-5.25, 6.98, 45.57], [-5.29, 2.93, 43.02], [-1.6, 0.91, 43.02], [-5.29, 6.98, 43.02], [-1.6, 4.96, 43.02], [-7.71, 6.98, 42.17], [-4.02, 4.96, 42.17], [-7.71, 2.93, 42.17], [-4.02, 0.91, 42.17], [-4.06, 4.96, 39.62], [-7.75, 6.98, 39.62], [-4.06, 0.91, 39.62], [-7.75, 2.93, 39.62], [-6.48, 0.91, 38.76], [-2.79, 6.98, 38.76], [-6.48, 4.96, 38.76], [-2.79, 2.93, 38.76], [-2.83, 6.98, 36.22], [-6.52, 0.91, 36.22], [-2.83, 2.93, 36.22], [-6.52, 4.96, 36.22], [-5.23, 2.93, 35.32], [-1.56, 0.91, 35.34], [-5.26, 6.99, 35.34], [-1.53, 4.96, 35.33], [-1.56, 0.85, 32.79], [-5.22, 2.97, 32.75], [-1.46, 5.02, 32.75], [-5.37, 7.07, 32.78], [-3.92, 5.1, 31.98], [-7.84, 6.92, 31.79], [-3.95, 0.91, 31.65], [-7.59, 2.82, 31.82], [-3.73, 6.83, 29.87], [-9.23, 5.09, 52.56], [-12.63, 6.98, 52.57], [-9.23, 0.77, 52.56], [-11.68, 1.2, 52.44], [-0.23, 2.93, 52.46], [-11.69, 4.66, 52.44], [-7.85, 2.93, 52.38], [-0.42, 2.93, 49.87], [-11.53, 0.93, 49.85], [-0.44, 6.98, 49.77], [-11.52, 4.94, 49.85], [-10.24, 2.93, 48.97], [-13.93, 4.95, 48.97], [-10.24, 6.98, 48.99], [-13.93, 0.92, 48.97], [-13.9, 4.96, 46.43], [-10.21, 2.93, 46.43], [-13.9, 0.91, 46.43], [-10.21, 6.98, 46.43], [-8.94, 4.96, 45.57], [-12.63, 6.98, 45.57], [-8.94, 0.91, 45.57], [-12.63, 2.93, 45.57], [-12.67, 6.98, 43.02], [-8.98, 4.96, 43.02], [-12.67, 2.93, 43.02], [-8.98, 0.91, 43.02], [-0.32, 2.93, 42.17], [-11.4, 0.91, 42.17], [-0.32, 6.98, 42.17], [-11.4, 4.96, 42.17], [-11.44, 0.91, 39.62], [-0.37, 2.93, 39.62], [-11.44, 4.96, 39.62], [-0.37, 6.98, 39.62], [-13.86, 4.96, 38.76], [-10.17, 2.93, 38.76], [-13.86, 0.91, 38.76], [-10.17, 6.98, 38.76], [-10.21, 2.93, 36.22], [-13.9, 4.96, 36.22], [-10.21, 6.98, 36.22], [-13.9, 0.91, 36.22], [-12.61, 6.99, 35.43], [-8.92, 4.94, 35.43], [-12.63, 2.92, 35.32], [-8.93, 0.92, 35.4], [-8.82, 4.82, 32.93], [-12.63, 7.04, 32.91], [-8.91, 0.9, 32.87], [-12.74, 2.84, 32.76], [-11.28, 0.92, 31.78], [-0.37, 2.87, 31.68], [-11.3, 4.92, 32.04], [-0.15, 7.03, 31.78], [-10.33, 6.86, 30.47]], "largest_force_eV_per_A": 0.028}, "notes_on_the_results": {"warnings": ["InP's bare levels, and so the dipole, are those of its partly filled plane, and may be far from a real surface's. So may the line-up, where the crystals hardly bond.", "The joined cell has rearranged, moving an atom of In in InP by 2.4 Å, and another search could end elsewhere.", "Alone, the slab of InP has rearranged, moving an atom of In by 2.7 Å. Its bare levels are that slab's, and the work is measured against it."]}, "run_times": ["structure search with the learned potential PET-MAD and D3 (202 atoms): 719 s on 16 vCPUs (Intel Xeon).", "r²SCAN+rVV10 potentials and edges of a bulk crystal in our DFT code, 2 runs (2 to 12 atoms): 13 to 16 s each on 16 vCPUs (AMD EPYC, Intel Xeon).", "HSE06 band edges of a bulk crystal in our DFT code, 2 runs (2 to 12 atoms): 9 to 19 s each on 16 vCPUs (AMD EPYC, Intel Xeon).", "r²SCAN+rVV10 relaxation of a slab in our DFT code, 5 runs (90 to 202 atoms): 63 to 2,447 s each on 16 vCPUs (AMD EPYC).", "r²SCAN+rVV10 single point of a slab in our DFT code, 2 runs (202 atoms): 468 to 488 s each on 60 vCPUs (AMD EPYC).", "r²SCAN+rVV10 single point of a slab in our DFT code, 3 runs (90 to 112 atoms): 40 to 89 s each on 16 vCPUs (AMD EPYC)."]}